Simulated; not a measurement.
{"formula": "Sc6Ru5Pt", "space_group": "Immm", "property": "Bader charges", "method": {"name": "r²SCAN, with Bader's analysis of the density", "program": "our DFT code", "known_error": "In our tests on over 100 crystals, our DFT code's and VASP's mean charges of an element differed by 0.01 e in the median, and by about 0.3 e at most, in perchlorates, where our DFT code's match a calculation with all the electrons."}, "notes": ["Sites are numbered by element in the order of the structure's list, and are given only where an element's atoms differ by 0.05 e or more.", "A Bader charge is not an oxidation state: in a salt it's usually smaller, and in an alloy it also counts how the atoms share the space.", "Our own script averages the atoms' charges, and gives any maximum of the density on a bond between two like atoms of a non-metal or metalloid to those atoms.", "Electrons between the atoms, as in an electride, count as an atom's unless the density has a maximum there.", "The values leave out spin–orbit coupling."], "values": {"mean_charges_e": {"Sc": 1.51, "Ru": -1.46, "Pt": -1.79}, "charges_of_unlike_sites_e": {"Ru1": -1.41, "Ru2": -1.53, "Ru3": -1.41}, "mean_basin_volumes_Å3": {"Sc": 10.0, "Ru": 22.5, "Pt": 24.9}}, "structure": {"cell": {"a": 4.532, "b": 6.413, "c": 13.566}, "sites": [["Sc", "4g", 0, 0.2429, 0], ["Sc", "8l", 0, 0.2536, 0.3308], ["Ru", "2b", 0, 0.5, 0.5], ["Ru", "4i", 0, 0, 0.1669], ["Ru", "4j", 0.5, 0, 0.3351], ["Pt", "2c", 0.5, 0.5, 0]], "relaxed_in": "r²SCAN", "starting_structure": "a guess, made by putting other elements into a known structure and scaling its cell"}, "ground_state": {"method": "r²SCAN", "program": "our DFT code", "energy_above_hull_meV_per_atom": 0, "magnetic_order": "none"}, "run_times": {"this_property": ["Our DFT code, r²SCAN single point with Bader charges (12 atoms, 480 k-points): 16 s on 16 vCPUs (Intel Xeon)."]}}